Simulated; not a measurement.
{"formula": "La3Ni2Rh4", "space_group": "P-1", "property": "orbital make-up of the electronic states", "method": {"name": "r²SCAN, with Löwdin's projections of the states", "program": "our DFT code", "known_error": "In our tests on 61 crystals, our DFT code and VASP agreed within 0.05 eV on a centre and 1 point on a share nine times in ten, but another choice of orbitals often changes a share by 10 to 60% of itself, and typically moves a centre by 0.1 eV, or by 0.3 for an early metal's d and 0.7 for a metal's p."}, "notes": ["Our DFT code projects the states on free atoms' orbitals, made orthogonal by Löwdin's method, and our own script averages over energy, so counts and shares are approximate.", "A shell's centre is the mean energy of the middle 80% of its filled states, over all its element's atoms, and its marks are the means around their 10% and 90% points. Its count includes its share of the bonds, so a formally empty shell has one too.", "Energies are from the Fermi level, and states are counted down to −12 eV, or −17 for La 5d. A shell may have gaps between its marks, so its centre is a mean and needn't be a level. Weight in a distant band can pull a mark far out, and the centre too.", "Densities of states are of both spins, and are converged to about 5%, except beside narrow peaks and in dips. Those at the Fermi level are averaged over about 0.1 eV, so beside a steep edge they take in its tail.", "The rest of the states lies in shells that aren't named, such as most elements' outer s, or in no orbital, as between the atoms. Most metals' empty p shells aren't projected on, so their neighbours' counts and shares take in part of that weight.", "The d shell of La is wide enough to take in part of the neighbours' states, so its weight in the filled states and at the Fermi level can be too high.", "The f shell of La is empty in the free atom, so its count is mixed in from other states, and its weight in the filled states and at the Fermi level depends much on the projection."], "values": {"filled_shells": {"La 5d": {"electrons_per_atom": 2.3, "centre_eV": -2.78, "lower_mark_eV": -4.6, "upper_mark_eV": -0.9}, "La 4f": {"electrons_per_atom": 0.3, "centre_eV": -1.94, "lower_mark_eV": -3.6, "upper_mark_eV": -0.6}, "Ni 3d": {"electrons_per_atom": 8.8, "centre_eV": -1.69, "lower_mark_eV": -3.1, "upper_mark_eV": -0.7}, "Rh 4d": {"electrons_per_atom": 8.3, "centre_eV": -2.49, "lower_mark_eV": -4.1, "upper_mark_eV": -0.9}}, "states_at_the_fermi_level_per_eV_per_atom": 0.59, "mean_states_per_eV_per_atom_in_ranges_from_the_fermi_level": {"−1.5 to 0 eV": 1.45, "−0.3 to 0 eV": 0.55, "0 to 0.3 eV": 0.62, "0 to 1.5 eV": 0.72}, "shares_at_the_fermi_level_percent": {"Rh 4d": 38, "Ni 3d": 26, "La 5d": 21, "La 4f": 3, "the rest": 11}, "states_at_the_fermi_level_per_eV_per_atom_of_its_element": {"La 5d": 0.37, "La 4f": 0.052, "Ni 3d": 0.7, "Rh 4d": 0.5}}, "structure": {"cell": {"a": 5.195, "b": 5.246, "c": 13.27, "alpha": 87.78, "beta": 88.66, "gamma": 62.6}, "sites": [["La", "2i", 0.1557, 0.168, 0.2092], ["La", "2i", 0.168, 0.1718, 0.4571], ["La", "2i", 0.4939, 0.5121, 0.1239], ["Ni", "1a", 0, 0, 0], ["Ni", "1d", 0.5, 0, 0], ["Ni", "2i", 0.3392, 0.3295, 0.6674], ["Rh", "1c", 0, 0.5, 0], ["Rh", "1h", 0.5, 0.5, 0.5], ["Rh", "2i", 0.1597, 0.6707, 0.3317], ["Rh", "2i", 0.186, 0.1546, 0.8366], ["Rh", "2i", 0.3388, 0.8294, 0.6674]], "relaxed_in": "r²SCAN", "starting_structure": "a guess, made by putting other elements into another crystal's structure, and relaxing or resizing it with learned potentials"}, "ground_state": {"method": "r²SCAN", "program": "our DFT code", "energy_above_hull_meV_per_atom": 11, "magnetic_order": "none"}, "notes_on_the_results": {"notes": ["Within 1.5 eV of the Fermi level the density of states, per eV and atom and averaged over about 0.1 eV, is highest (2.99) at −1.15 eV. It stays above half of that from −2.23 to −0.93 eV, which reaches beyond those 1.5 eV. Within 1.5 eV of the Fermi level it is lowest (0.51) at −0.30 eV."]}, "run_times": {"this_property": ["Our DFT code, r²SCAN single point with density of states (18 atoms, 192 k-points, 980-point k-mesh for the density of states): 4.7 min on 16 vCPUs (Intel Xeon)."]}}